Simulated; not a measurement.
{"series": "Adsorption of compounds of Al on fluorinated wurtzite ZnO(10-10), with 11.9 F per nm²", "what_changes": "the ligands", "about": "These values are gathered from the members' own records, and the series may have further members that aren't given here. A pair of members is compared in the methods that have both. The methods disagree on it if two put it in opposite orders, each by more than any stated margin, and it's otherwise too close to tell if one is within that margin. Signs are counted likewise. A percentage is null where the mean size is within the margin. Agreement between methods doesn't show that they're right.", "quantities": [{"quantity": "adsorption energy, in eV", "methods_and_checks": ["Plane-wave PAW DFT, with one adsorbate in a periodic slab's cell. A learned potential proposed the poses, r²SCAN+rVV10 relaxed the best, and the other functionals took its lowest structure, which they relaxed again on metals and left as it was elsewhere, so another form may be lower in them. Each value is for the lowest structure found in which the adsorbate stays whole, counted from the clean slab and the free adsorbate, and is negative for binding. A member that reacted in every start, or in effect in its lowest structure, is missing. Reactions weren't searched for and no barrier was calculated, so a member with no remark on a lower product may be only metastable too. Members can also differ in their cell, as each one's coverage shows, and unlike surfaces in their slab's thickness and in how fully they're ended."], "members": [{"member": "AlCl3", "note": "0.7 per nm²; Al bonded to the surface's O at 1.74 Å, with 2 Zn–F and 1 Zn–O bonds of the slab opened; counted from a metastable form of the clean slab; counted from the monomer, though its vapour can be largely dimers; the search also met a lower product of a reaction, at -3.04 eV in r²SCAN+rVV10; its class is unchecked against measurements", "r²SCAN+rVV10": -2.4, "rev-vdW-DF2": -1.62, "RPBE-D3": -1.13, "HSE06-D3": -2.15, "ωB97M-V": -2.3}, {"member": "AlMe2Cl", "note": "0.7 per nm²; Al bonded to the surface's F at 1.77 Å, with 1 Zn–F bond of the slab opened; counted from a metastable form of the clean slab; counted from the monomer, though its vapour can be largely dimers; the search also met a lower product of a reaction, at -2.41 eV in r²SCAN+rVV10; its class is unchecked against measurements", "r²SCAN+rVV10": -2.05, "rev-vdW-DF2": -1.69, "RPBE-D3": -1.57, "HSE06-D3": -1.95, "ωB97M-V": -1.99}, {"member": "AlMe3", "note": "0.7 per nm²; Al bonded to the surface's F at 1.78 Å, with 1 Zn–O bond of the slab opened; counted from a metastable form of the clean slab; counted from the monomer, though its vapour can be largely dimers; its class is unchecked against measurements", "r²SCAN+rVV10": -1.64, "rev-vdW-DF2": -1.49, "RPBE-D3": -1.45, "HSE06-D3": -1.6, "ωB97M-V": -1.55}, {"member": "AlMe2(OiPr)", "note": "0.7 per nm²; Al bonded to the surface's F at 1.78 Å, with 1 Zn–F bond of the slab opened; counted from a metastable form of the clean slab; counted from the monomer, though its vapour can be largely dimers; the search also met a lower product of a reaction, at -3.17 eV in r²SCAN+rVV10; that product may have a partly filled band, so its energy may depend more than usual on the coverage; its class is unchecked against measurements; its own record has a doubt", "r²SCAN+rVV10": -2.67, "rev-vdW-DF2": -2.21, "RPBE-D3": -2.18, "HSE06-D3": -2.5, "ωB97M-V": -2.61}, {"member": "AlEt3", "note": "0.7 per nm²; Al bonded to the surface's F at 1.78 Å, with 1 Zn–O bond of the slab opened; counted from a metastable form of the clean slab; counted from the monomer, though its vapour can be largely dimers; its class is unchecked against measurements", "r²SCAN+rVV10": -1.91, "rev-vdW-DF2": -1.66, "RPBE-D3": -1.65, "HSE06-D3": -1.8, "ωB97M-V": -1.81}], "agreement": {"margin": 0.05, "all methods": {"on_each_member's_sign": {"agree": 5, "disagree": 0}, "on_each_pair's_order": {"agree": 6, "disagree": 4}}, "rev-vdW-DF2 against r²SCAN+rVV10": {"on_each_member's_sign": {"agree": 5, "disagree": 0}, "on_each_pair's_order": {"agree": 7, "disagree": 1, "too_close_to_tell": 2}, "mean_difference": 0.4, "mean_absolute_difference_as_percent_of_the_mean_size": 18.7, "mean_absolute_difference_in_changes_between_members_as_percent_of_their_mean_size": 57.6}, "RPBE-D3 against r²SCAN+rVV10": {"on_each_member's_sign": {"agree": 5, "disagree": 0}, "on_each_pair's_order": {"agree": 6, "disagree": 4}, "mean_difference": 0.538, "mean_absolute_difference_as_percent_of_the_mean_size": 25.2, "mean_absolute_difference_in_changes_between_members_as_percent_of_their_mean_size": 93.7}, "HSE06-D3 against r²SCAN+rVV10": {"on_each_member's_sign": {"agree": 5, "disagree": 0}, "on_each_pair's_order": {"agree": 10, "disagree": 0}, "mean_difference": 0.134, "mean_absolute_difference_as_percent_of_the_mean_size": 6.3, "mean_absolute_difference_in_changes_between_members_as_percent_of_their_mean_size": 19.2}, "ωB97M-V against r²SCAN+rVV10": {"on_each_member's_sign": {"agree": 5, "disagree": 0}, "on_each_pair's_order": {"agree": 10, "disagree": 0}, "mean_difference": 0.082, "mean_absolute_difference_as_percent_of_the_mean_size": 3.8, "mean_absolute_difference_in_changes_between_members_as_percent_of_their_mean_size": 4.7}}}]}